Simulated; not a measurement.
{"film": "amorphous In₂O₃", "defect": "one Cl in place of an O", "method": "Plane-wave PAW DFT in our DFT code, at the one k-point (¼, ¼, ¼) and at the film's own fixed lattice. r²SCAN found the structures, with the middle of a smooth cutoff at 330 eV in the searches and then at 540 eV. HSE06, DD-PBE0 and HISS are single points at those structures, at 510 eV. DD-PBE0 has 1/ε∞ = 0.243 of exact exchange, by the film's calculated ε∞, and HISS is a double range-separated hybrid. An even number of electrons was relaxed without spin, and then tested for a lower magnetic state in r²SCAN, but not in the hybrids. \"HSE06, relaxed\" is no single point, but has each structure converged again in HSE06. At each charge DFT relaxed starting structures about the site. Where a first round of those gave a form of the wanted sort, with an even number of electrons, a learned potential proposed more. The lowest form of that sort was taken, which needn't be the lowest in the cell. Where hops were searched, it then settled, step by step, into any lower minimum that it reaches with its charge kept, either over less than 0.2 eV or, if that minimum is no hop away, by a way no higher than its lowest hop. The film wasn't annealed about it. At +1 it's the ion Cl⁻ at the chosen O's site, or within 2.5 Å of it. At −1, r²SCAN searched for a form that traps two further electrons on metals, of which one lies within 4.2 Å of that site or of the ion. Where there is none, or the level (+1/−1) lies over the conduction edge, it's a shallow donor as far as this search shows, and any such trap is at most metastable. Its starts had the ion at or beside its site, so that form and level are for an ion that has had no time to diffuse away. Parting into a neutral vacancy and a distant ion is often lower, and is estimated apart, where both were calculated. That adds the vacancy's formation energy to that of the added ion that is its cell's lowest in r²SCAN, with no interaction or barrier. Charge 0 wasn't searched, since all three traps of one electron that we tested gave it to the band in a larger cell. A hop moves the defect by over 1.5 Å, or changes which anions are bonded to each other. It keeps its charge all the way, and in r²SCAN has a barrier back of at least 0.15 eV. Ways on which the charge leaves for a band weren't aimed at, and don't count. A move of under 2.5 Å counts only if the ion both loses a metal and gains one. Changing places with an O was hardly searched. A hop may only cross the void that it's in, and leaving that can take several times as much, so the lowest doesn't show how mobile it is. Its hops were aimed at places between the film's atoms. Most leave its own site vacant, though an O may move in. Those by way of a second vacancy, which may be far lower, weren't searched. A hop's barrier is r²SCAN's highest saddle over the start, with no zero-point energy or correction for images. Where it has several, those within 0.1 eV of that one were tested too, and some lower ones, as where its prefactor is large. Its rate adds the waiting time over any of them that lengthens the wait by a quarter or more in some method. An untested one may still be the slowest. A rate is along that one way, and counts no time in any minimum but the start. A hop's end may fall further. A single hop may be undone, so these aren't the activation energies of diffusion. Rates are from harmonic transition-state theory with quantum modes and no thermal expansion, times Skodje and Truhlar's tunnelling factor for a parabolic barrier. A prefactor is one saddle's rate divided by exp(−barrier/kT), so it includes the zero-point energy, which the barrier leaves out. Every method's rate has r²SCAN's prefactor, in which any other mode within 15 cm⁻¹ of zero counts as 15. A hop is a site's lowest of its sort in r²SCAN, even where the defect would sooner ionise. A site has no value where none of that sort was converged, and may have none where its search suggests a lower one, so those that have one needn't be typical. Nor has it one in a method in which the hop is shallow, with a filled level at its start or a counted saddle over the conduction edge or within 0.3 eV of it. Of a site's hops that end with the same sort of bonds among anions, only the lowest counts, and none does where a lower way was left unjoined. Two sites that lead to one form and hop count once. Each quantity is over the sites that have it in all the methods shown, if there are at least four, and a method that lacks over a fifth of its sites isn't shown. Any groups are by the metals about the defect's anion at the start.", "film's_making": "The film is modelled by 7 cubic, periodic and stoichiometric cells of 180 atoms, with no surface and no hydrogen of their own. A learned potential cooled each from a melt, at 30 K/ps from 1,900 to 700 K, at no pressure. Most compositions were cooled more slowly, but those like this one then tend to crystallise. 5 more of this film's cells were dropped for beginning to crystallise. r²SCAN relaxed the cells to zero pressure, though a cube keeps a shear stress of about 1 GPa, and aged them: it put a vacancy (neutral, and +2) or a proton at each O, or a hydride beside each metal atom, relaxed, undid that and relaxed again, and kept any form that was over 0.04 eV lower with no O–O or metal–metal bond. A wider search can still find lower ones. A sputtered or ALD film isn't made so, and its structure may differ.", "known_errors": {"hops": "At 14 sites of seven such defects in two compositions, r²SCAN's search was repeated with about twice the starts and paths. Two, of F and Cl in an O's place, found lower starts and hadn't ended. Of the others' 14 lowest barriers, eight stayed within 0.05 eV, and six fell, by 3 to 23%, so a lower hop is often missed. Converged again in cells four times as large, in r²SCAN at the lower cutoff, 13 barriers moved by 0.06 eV (root mean square; 4% of their mean), and one of them by about 20%. Another, which moves 26 atoms, didn't converge there. At the same structures, 94 r²SCAN barriers, none of them O₂'s, differed in VASP by 0.05 eV (root mean square; 4% of their mean), and the oxide ion's by 9%. Against the RPA at the same structures, 131 barriers of F, Cl, N₂ and the oxide ion differed by 8% in r²SCAN, 4% in HSE06, 5% in DD-PBE0 and 14% in HISS (root mean squares, over their mean of 1.3 eV). These defects' prefactors weren't tested, and nor was the harmonic approximation."}, "lab_check": {"hops": "We know of no measured barrier or rate that is surely this defect's, so these values are unchecked."}, "density_g/cm³": 6.77, "sites": "7 in 7 cells, each an O that was chosen at random, apart from its cell's others", "of_which_are_in_a_lower_form_of_their_cell,_to_which_the_defect_led,_and_needn't_be_typical": 1, "sites_at_which_a_hop_was_found,_by_charge": {"+1": 7}, "the barrier of the lowest hop found at charge +1 (Cl moves to another place), in eV": {"sites": 6, "mean": {"r²SCAN": 1.06, "HSE06": 1.11, "DD-PBE0": 1.11, "HISS": 1.23, "HSE06, relaxed": 1.1}, "standard_deviation": {"r²SCAN": 0.34, "HSE06": 0.34, "DD-PBE0": 0.34, "HISS": 0.35, "HSE06, relaxed": 0.33}, "least": {"r²SCAN": 0.66, "HSE06": 0.72, "DD-PBE0": 0.72, "HISS": 0.86, "HSE06, relaxed": 0.69}, "most": {"r²SCAN": 1.6, "HSE06": 1.6, "DD-PBE0": 1.6, "HISS": 1.68, "HSE06, relaxed": 1.57}}, "log10 of the rate per second of the lowest hop found at charge +1 (Cl moves to another place), at 100 °C": {"sites": 6, "mean": {"r²SCAN": -0.8, "HSE06": -1.4, "DD-PBE0": -1.3, "HISS": -2.9, "HSE06, relaxed": -1.2}, "standard_deviation": {"r²SCAN": 4.4, "HSE06": 4.5, "DD-PBE0": 4.5, "HISS": 4.6, "HSE06, relaxed": 4.4}}, "log10 of the rate per second of the lowest hop found at charge +1 (Cl moves to another place), at 250 °C": {"sites": 6, "mean": {"r²SCAN": 3.3, "HSE06": 2.9, "DD-PBE0": 2.9, "HISS": 1.8, "HSE06, relaxed": 3.0}, "standard_deviation": {"r²SCAN": 3.1, "HSE06": 3.2, "DD-PBE0": 3.2, "HISS": 3.3, "HSE06, relaxed": 3.1}}, "log10 of the rate per second of the lowest hop found at charge +1 (Cl moves to another place), at 400 °C": {"sites": 6, "mean": {"r²SCAN": 5.5, "HSE06": 5.2, "DD-PBE0": 5.2, "HISS": 4.4, "HSE06, relaxed": 5.3}, "standard_deviation": {"r²SCAN": 2.4, "HSE06": 2.4, "DD-PBE0": 2.5, "HISS": 2.5, "HSE06, relaxed": 2.4}}}